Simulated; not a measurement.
{"property": "segregation of a dopant, solute or vacancy to a planar fault", "host": "InN", "host_structure": "wurtzite", "fault": "I1 stacking fault on (0 0 0 1)", "guest": "As on a site of In, at a charge of +2", "series": ["Guests on sites of In at the I1 stacking fault on (0 0 0 1) in wurtzite InN"], "definition": "A segregation energy is that of the cell with the guest at a site, less that with it at the reference, 12.5 Å from the fault's middle. A negative one means that the fault binds the guest. The cell has a uniform background of opposite charge, and no free carriers. The record is for this charge alone, which needn't be the stable one. The fault is polar: in r²SCAN an electron's potential energy steps by −0.099 eV across it, as the height rises towards the cation face. So a guest of charge +2 lies 0.197 eV higher anywhere above the fault, until free carriers screen the step. Its energies are shifted to count from the crystal on the other side, with the repeated cell's own field taken out. Every method takes r²SCAN's step, so they agree more than they otherwise would.", "method": "r²SCAN, with plane waves and PAW, in a fixed periodic cell of 216 sites, in which the faults lie 26 Å apart and the guest 12.3 Å from its images. The learned potential PET-MAD, which knows no charge, relaxed 24 starts, with the guest or its neighbours pushed off each site. r²SCAN relaxed every atom, from each ideal site, shaken and without symmetry. The plane waves faded out smoothly about a cutoff of 510 eV, with Gaussian smearing of 0.01 eV, and energies are taken to zero width. The k-mesh was 2×2×1, shifted off Γ. The DFT code's search for lower electronic states ran on each final structure, and included magnetic ones. HSE06 and PBEsol repeated the main sites as single points on r²SCAN's structures, at 480 and 480 eV. The structures were scaled by 0.998 for PBEsol, which brings the pure host to that functional's own volume. There is no spin–orbit coupling, and no vibration or temperature. Neighbours are listed out to 2.64 Å, or to 1.22 times the nearest one's distance if that is more.", "known_errors": "No segregation energy has been checked against a measurement. Wider or longer cells moved ten guests' energies by 0.003 eV (3%) on average, and at most by 0.019. A search with about three times the starts, and harder shakes, changed one of 32 cases drawn at random by over 0.01 eV: an interstitial H, by 0.08. None of those guests had a lone pair.", "segregation_energy_on_the_site_nearest_the_fault's_middle_eV": {"r2SCAN": 0.046, "HSE06": 0.048, "PBEsol": 0.044}, "agreement": "The methods agree on the sign. They span 0.004, or 9% of their mean size.", "lowest_site_near_the_fault": {"height_ang": -3.95, "segregation_energy_eV": {"r2SCAN": 0.002, "HSE06": -0.005, "PBEsol": 0.008}}, "sites": [{"height_ang": -1.09, "segregation_energy_eV": {"r2SCAN": 0.046, "HSE06": 0.048, "PBEsol": 0.044}, "r2SCAN": {"without_the_guest": {"stacking": "cubic", "neighbours_ang": "3 N at 2.163, 1 N at 2.176", "bader_charge_e": 1.55}, "neighbours_ang": "4 N at 1.855", "move_off_the_site_ang": 0.0, "bader_charge_e": 2.13, "gap_on_a_mesh_that_misses_the_band_edges_eV": 0.87}}, {"height_ang": 1.78, "segregation_energy_eV": {"r2SCAN": 0.174, "HSE06": 0.178, "PBEsol": 0.171}, "r2SCAN": {"without_the_guest": {"stacking": "hexagonal", "neighbours_ang": "3 N at 2.164, 1 N at 2.170", "bader_charge_e": 1.54}, "neighbours_ang": "4 N at 1.857", "move_off_the_site_ang": 0.01, "bader_charge_e": 2.13, "gap_on_a_mesh_that_misses_the_band_edges_eV": 0.84}}, {"height_ang": -3.95, "segregation_energy_eV": {"r2SCAN": 0.002, "HSE06": -0.005, "PBEsol": 0.008}, "r2SCAN": {"without_the_guest": {"stacking": "hexagonal", "neighbours_ang": "3 N at 2.162, 1 N at 2.169", "bader_charge_e": 1.55}, "neighbours_ang": "4 N at 1.855", "move_off_the_site_ang": 0.0, "bader_charge_e": 2.14, "gap_on_a_mesh_that_misses_the_band_edges_eV": 0.9}}, {"height_ang": 4.65, "segregation_energy_eV": {"r2SCAN": 0.201}, "r2SCAN": {"without_the_guest": {"stacking": "hexagonal", "neighbours_ang": "3 N at 2.162, 1 N at 2.170", "bader_charge_e": 1.55}, "neighbours_ang": "4 N at 1.855", "move_off_the_site_ang": 0.01, "bader_charge_e": 2.14, "gap_on_a_mesh_that_misses_the_band_edges_eV": 0.84}}, {"height_ang": 10.37, "segregation_energy_eV": {"r2SCAN": 0.197}, "r2SCAN": {"without_the_guest": {"stacking": "hexagonal", "neighbours_ang": "3 N at 2.162, 1 N at 2.170", "bader_charge_e": 1.55}, "neighbours_ang": "4 N at 1.855", "move_off_the_site_ang": 0.0, "bader_charge_e": 2.14, "gap_on_a_mesh_that_misses_the_band_edges_eV": 0.86}}, {"height_ang": -12.54, "role": "the reference", "stands_at_eV": 0.0, "r2SCAN": {"without_the_guest": {"stacking": "hexagonal", "neighbours_ang": "3 N at 2.162, 1 N at 2.170", "bader_charge_e": 1.55}, "neighbours_ang": "4 N at 1.855", "move_off_the_site_ang": 0.0, "bader_charge_e": 2.14, "gap_on_a_mesh_that_misses_the_band_edges_eV": 0.89}}], "clean_fault_r2SCAN": {"energy_mJ_per_m2": 40.8, "expansion_along_the_normal_ang": 0.02, "volume_for_each_site_ang3": 15.6}, "perfect_crystal_r2SCAN": {"space_group": "P6_3mc (186)", "unstrained_cell_to_which_the_indices_refer": {"a_ang": 3.548, "b_ang": 3.548, "c_ang": 5.722, "alpha": 90.0, "beta": 90.0, "gamma": 120.0}, "bulk_modulus_at_fixed_shape_and_sites_GPa": 140, "unstrained_gap_eV": 0.08}, "structures_r2SCAN": {"about": "The atoms are those nearest the guest, in Å from it, with z along the fault's normal.", "cell_ang": [[10.643, -6.145, 0.0], [0.0, 12.289, 0.0], [-1.774, 1.024, 25.769]], "at_a_height_of_-1.09_ang": ["As 0.000 0.000 0.000", "N 1.517 -0.876 -0.610", "N -1.517 -0.876 -0.610", "N 0.000 1.752 -0.610", "N 0.000 0.000 1.856", "In 0.000 -2.063 2.830", "In -1.786 1.031 2.830", "In 1.787 1.032 2.831", "In 1.737 -1.003 -2.887", "In -1.737 -1.003 -2.887", "In 0.000 2.006 -2.887", "In 1.790 3.039 0.006", "In 3.527 0.031 0.006", "In -1.736 -3.070 0.006", "In 1.737 -3.070 0.006", "In -3.527 0.031 0.006", "In -1.790 3.039 0.006", "N 0.000 0.000 -3.602"], "at_the_reference": ["As 0.000 0.000 0.000", "N 0.000 0.000 1.854", "N -1.518 -0.876 -0.609", "N 1.518 -0.876 -0.609", "N 0.000 1.753 -0.609", "In -1.786 -1.031 2.817", "In 0.000 2.062 2.817", "In 1.787 -1.031 2.817", "In -1.738 -1.003 -2.887", "In 1.738 -1.003 -2.887", "In 0.000 2.007 -2.887", "In 1.798 3.036 0.003", "In 3.528 0.039 0.003", "In -1.730 -3.074 0.003", "In 1.730 -3.075 0.003", "In -3.527 0.039 0.003", "In -1.798 3.035 0.003", "N 0.000 0.000 -3.600"]}, "run_times": ["r²SCAN relaxation of the perfect crystal, in the DFT code (4 atoms): 14 s on 8 vCPUs (AMD EPYC).", "r²SCAN relaxation of a fault, with single points of it and of the perfect crystal, in the DFT code, 2 runs (18 to 34 atoms): 140 to 239 s each on 16 vCPUs (AMD EPYC, Intel Xeon).", "a search of a guest's sites and forms on the learned potential PET-MAD (216 atoms): 170 s on 16 vCPUs (AMD EPYC).", "r²SCAN runs of the wide cell without a guest, in the DFT code, 2 runs (216 atoms): 113 to 761 s each on 16 vCPUs (Intel Xeon).", "r²SCAN relaxation and single point of a guest at one site, in the DFT code, 6 runs (216 atoms): 1,507 to 1,731 s each on 16 vCPUs (AMD EPYC 9755).", "HSE06 single points on r²SCAN's structures, in the DFT code (216 atoms): 132 s on one H100.", "PBEsol search for the perfect crystal's volume, in the DFT code (4 atoms): 5 s on 8 vCPUs (AMD EPYC).", "PBEsol single points on r²SCAN's structures, in the DFT code, 4 runs (216 atoms): 737 to 799 s each on 16 vCPUs (AMD EPYC 9755)."]}